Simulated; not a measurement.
{"material": "P6₃mc AlN(11-20) on Pmc2₁ AlInN₂(010) [wurtzite (10-10)]", "family": "junctions of semiconductors and insulators", "design": {"substrate": "AlInN2", "film": "AlN", "fit": 1}, "method": "One abrupt interface between two stoichiometric slabs in vacuum, at 0 K, with the film strained to the substrate. Indices are on the axes of each space group's standard setting. Each crystal was relaxed beforehand in r²SCAN+rVV10 in VASP. The learned potential PET-MAD ranked its faces and endings, and with D3 chose the arrangement, and but for magnetic metals and some other magnets set the film's thinning and inner displacements and each slab's far face, which DFT holds as they are. r²SCAN+rVV10 in our DFT code (PAW, 480 eV, dipole correction) relaxed up to 6 Å on each side of the interface, and the same atoms of each slab alone, for up to three pairs of endings. The values are those of the pair with the highest work of separation less the cost of its two cuts, which is the potential's less what the bare slabs gain in DFT. Band edges are those of the unstrained bulk crystals in HSE06, plus any spin–orbit shift from r²SCAN in VASP, lined up by the atoms' potentials in each slab's middle, and followed to the interface along any field there.", "check_against_measurements": {"summary": "The valence offsets were compared with published measurements on 103 pairs, whatever face was measured, and the conduction offsets on 40, many of them derived from measured gaps. They were 0.91 and 0.93 eV off (root mean square). Half of the valence offsets were within 0.38 eV, but 19 missed by over 1 eV, and the worst by 3.9 eV. Sorted afterwards, those with a face that is said to be made neutral by a partly filled plane, or with a warning of a field, did no better than predicting no change, and those with a gap of over 6 eV were about 1.2 eV off. The work and the dipole are unchecked. About a fifth of the library was added after this comparison: most of its magnets, ordered alloys and semimetals, every crystal of over 24 atoms, and those with Pr, Nd or a noble gas.", "properties": {"valence offset": {"bar": "missed, with a mean error in a change of 0.92 eV, against a bar of 0.35 and 1.76 for predicting no change", "least_change_taken_as_resolved": "0.95 eV"}, "conduction offset": {"bar": "missed, with a mean error in a change of 0.70 eV, against a bar of 0.35 and 1.42 for predicting no change", "least_change_taken_as_resolved": "0.95 eV"}}}, "warnings": ["Under this face, AlInN₂'s ordered cell has planes with unlike shares of In and Al, where a random alloy's are alike. So its bare levels and the values belong to this ordering and ending, and needn't be the alloy's.", "AlInN₂ is a small ordered cell, which stands for a crystal whose mixed atoms are usually disordered. Its gap and band edges may differ from a random one's by a few tenths of an eV.", "Nothing tests how far the two crystals would react in time, or whether this interface could be grown. Other faces, endings or oxygen contents can give very different values."], "substrate": {"formula": "AlInN2", "space_group": "Pmc2_1", "lattice_lengths_A": [3.288, 5.762, 5.368], "face": "(010)", "cells_in_the_ending": 1, "outer_planes_before_relaxing": "InN, AlN at 1.0 Å, AlN at 2.7 Å", "on_the_relaxed_bare_face": "each element's outermost atom lies at a depth of 0.0 Å for N, 0.1 Å for In and 0.8 Å for Al", "hse06_gap_eV": 2.51, "r2scan_rvv10_gap_without_spin_orbit_coupling_eV": 1.75, "spin_orbit_coupling_included": true, "bare_ionisation_energy_eV": 6.04, "bare_electron_affinity_eV": 3.53}, "film": {"formula": "AlN", "space_group": "P6_3mc", "lattice_lengths_A": [3.102, 3.102, 4.972], "face": "(11-20)", "cells_in_the_ending": 1, "outer_planes_before_relaxing": "Al₂N₂, Al₂N₂ at 1.6 Å", "on_the_relaxed_bare_face": "each element's outermost atom lies at a depth of 0.0 Å for N and 0.2 Å for Al", "note": "The lattice lengths are the unstrained crystal's, and the bare levels the strained film's.", "hse06_gap_eV": 5.64, "r2scan_rvv10_gap_without_spin_orbit_coupling_eV": 4.88, "spin_orbit_coupling_included": false, "bare_ionisation_energy_eV": 6.82, "bare_electron_affinity_eV": 1.17}, "fit": "2 cells of AlN(11-20) on 3 of AlInN₂(010), with [1-100] along [001], in 53.0 Å² and 192 atoms; the film is strained by −0.1% and −0.8% in the plane and +0.4% along its normal", "values": {"valence_offset_eV": -0.93, "conduction_offset_eV": 2.2, "work_of_separation_J_per_m2": 1.86, "shortest_distance_across_A": 1.62, "interface_dipole_eV": -0.16, "alignment": "straddling (type I), with the lower conduction edge in AlInN₂ and the higher valence edge in AlInN₂"}, "standard_errors": {}, "definitions": {"valence_offset_eV": "The film's valence edge less the substrate's.", "conduction_offset_eV": "The film's conduction edge less the substrate's.", "work_of_separation_J_per_m2": "The energy to part the interface into two relaxed slabs, with the film still strained.", "shortest_distance_across_A": "The shortest distance between an atom of the substrate and one of the film.", "interface_dipole_eV": "How far joining raises the film's levels against the substrate's, from where a common vacuum level puts them."}, "search": ["the learned potential PET-MAD, with D3's dispersion, relaxed 32 placings, and has a work of separation of 1.93 J/m² for this one", "AlInN₂ ends, before relaxing and in one cell of its face, in InN, AlN at 1.0 Å, AlN at 2.7 Å", "AlN ends, before relaxing and in one cell of its face, in Al₂N₂, Al₂N₂ at 1.6 Å", "AlInN₂'s indices are on its ordered cell's axes, and its (010) is the (10-10) face of its parent wurtzite"], "other_endings": [], "bonding": "shortest distance across 1.62 Å (N–N, the film's atom first); contacts within 1.17 times their covalent radii and 0.7 Å of both atoms' shortest: N–N 1.9 per nm² at 1.62 Å, Al–N 3.8 per nm² at 1.89–1.91 Å, N–In 3.8 per nm² at 2.20–2.23 Å, Al–In 1.9 per nm² at 2.45 Å", "structure": {"cell_A": [[0.0, 5.368, 0.0], [-9.864, 0.0, 0.0], [0.0, 0.0, 53.76]], "symbols": "In N Al N N Al N In In N Al N N Al N In In N Al N N Al N In In N Al N N Al N In In N Al N N Al N In In N Al N N Al N In In N Al N N Al N In In N Al N N Al N In In N Al N N Al N In In N Al N N Al N In In N Al N N Al N In In N Al N N Al N In Al Al N N Al Al N N Al Al N N Al Al N N Al Al N N Al Al N N Al Al N N Al Al N N Al Al N N Al Al N N Al Al N N Al Al N N Al Al N N Al Al N N Al Al N N Al Al N N Al Al N N Al Al N N Al Al N N Al Al N N Al Al N N Al Al N N Al Al N N Al Al N N", "substrate_atoms": 96, "positions_from_the_learned_potential_A": [[-6.58, 5.17, 7.12], [-6.58, 3.13, 6.96], [-4.93, 2.66, 7.75], [-4.93, 0.78, 7.99], [-4.93, 3.48, 9.51], [-4.93, 5.35, 9.73], [-6.58, 0.51, 10.54], [-6.58, 2.69, 10.61], [-6.58, 5.36, 12.64], [-6.58, 3.18, 12.72], [-4.93, 2.67, 13.58], [-4.93, 0.8, 13.73], [-4.93, 3.48, 15.28], [-4.93, 5.36, 15.43], [-6.58, 0.5, 16.29], [-6.58, 2.68, 16.37], [-6.58, 5.36, 18.4], [-6.58, 3.18, 18.48], [-4.93, 2.67, 19.34], [-4.93, 0.8, 19.5], [-4.93, 3.48, 21.04], [-4.93, 5.36, 21.19], [-6.58, 0.5, 22.05], [-6.58, 2.68, 22.13], [-6.54, 0.02, 24.2], [-6.53, 3.19, 24.24], [-4.94, 2.69, 25.18], [-4.92, 0.8, 25.42], [-4.94, 3.52, 26.97], [-4.9, 0.05, 27.23], [-6.73, 0.6, 27.88], [-6.71, 2.74, 27.91], [-3.29, 5.17, 7.12], [-3.29, 3.13, 6.96], [-1.64, 2.66, 7.75], [-1.65, 0.78, 7.99], [-1.65, 3.48, 9.51], [-1.64, 5.35, 9.73], [-3.29, 0.51, 10.54], [-3.29, 2.69, 10.61], [-3.29, 5.36, 12.64], [-3.29, 3.18, 12.72], [-1.64, 2.67, 13.58], [-1.64, 0.8, 13.73], [-1.64, 3.48, 15.28], [-1.64, 5.36, 15.43], [-3.29, 0.5, 16.29], [-3.29, 2.68, 16.37], [-3.29, 5.36, 18.4], [-3.29, 3.18, 18.48], [-1.64, 2.67, 19.34], [-1.64, 0.8, 19.5], [-1.64, 3.48, 21.04], [-1.64, 5.36, 21.19], [-3.29, 0.5, 22.05], [-3.29, 2.68, 22.13], [-3.33, 0.01, 24.17], [-3.33, 3.19, 24.24], [-1.65, 2.67, 24.98], [-1.61, 0.8, 25.19], [-1.64, 3.49, 26.63], [-1.61, 5.33, 26.84], [-3.05, 0.54, 27.89], [-3.16, 2.66, 27.81], [-0.0, 5.17, 7.12], [-0.0, 3.13, 6.96], [-8.22, 2.66, 7.75], [-8.22, 0.78, 7.99], [-8.22, 3.48, 9.51], [-8.22, 5.35, 9.73], [-0.0, 0.51, 10.54], [-0.0, 2.69, 10.61], [0.0, 5.36, 12.64], [0.0, 3.18, 12.72], [-8.22, 2.67, 13.58], [-8.22, 0.8, 13.73], [-8.22, 3.48, 15.28], [-8.22, 5.36, 15.43], [0.0, 0.5, 16.29], [0.0, 2.68, 16.37], [0.0, 5.36, 18.4], [0.0, 3.18, 18.48], [-8.22, 2.67, 19.34], [-8.22, 0.8, 19.5], [-8.22, 3.48, 21.04], [-8.22, 5.36, 21.19], [0.0, 0.5, 22.05], [0.0, 2.68, 22.13], [-9.85, 5.35, 24.11], [-9.86, 3.19, 24.19], [-8.2, 2.68, 25.01], [-8.26, 0.81, 25.25], [-8.22, 3.52, 26.65], [-8.22, 5.35, 26.93], [-0.02, 0.38, 27.92], [-0.03, 2.6, 27.66], [-6.92, 2.59, 46.62], [-4.45, 1.12, 46.62], [-5.16, 2.75, 46.8], [-2.69, 0.95, 46.79], [-7.02, 0.05, 45.3], [-4.55, 3.65, 45.3], [-5.13, 0.07, 45.26], [-2.66, 3.64, 45.26], [-7.01, 2.74, 43.69], [-4.54, 0.96, 43.68], [-5.12, 2.76, 43.71], [-2.65, 0.94, 43.71], [-7.01, 0.06, 42.15], [-4.54, 3.64, 42.15], [-5.12, 0.06, 42.15], [-2.65, 3.64, 42.15], [-7.01, 2.74, 40.6], [-4.54, 0.95, 40.6], [-5.12, 2.75, 40.6], [-2.65, 0.95, 40.6], [-7.01, 0.06, 39.04], [-4.54, 3.64, 39.04], [-5.12, 0.06, 39.04], [-2.65, 3.64, 39.04], [-7.01, 2.74, 37.48], [-4.54, 0.95, 37.48], [-5.12, 2.75, 37.48], [-2.65, 0.95, 37.48], [-7.01, 0.06, 35.93], [-4.54, 3.64, 35.93], [-5.12, 0.06, 35.93], [-2.65, 3.64, 35.93], [-7.02, 2.74, 34.39], [-4.53, 0.95, 34.4], [-5.12, 2.72, 34.42], [-2.64, 0.95, 34.35], [-7.02, 0.06, 32.79], [-4.54, 3.64, 32.93], [-5.12, 0.05, 32.87], [-2.65, 3.63, 32.81], [-7.02, 2.73, 31.3], [-4.5, 0.95, 31.36], [-5.15, 2.68, 31.42], [-2.61, 0.94, 31.23], [-6.81, 0.06, 29.68], [-4.48, 3.77, 30.18], [-5.01, 0.03, 29.89], [-2.74, 3.56, 29.76], [-1.99, 2.59, 46.62], [-9.39, 1.12, 46.62], [-0.23, 2.75, 46.8], [-7.62, 0.95, 46.79], [-2.08, 0.05, 45.3], [-9.48, 3.65, 45.3], [-0.2, 0.07, 45.26], [-7.6, 3.64, 45.26], [-2.08, 2.74, 43.69], [-9.47, 0.96, 43.68], [-0.18, 2.76, 43.71], [-7.58, 0.94, 43.71], [-2.08, 0.06, 42.15], [-9.47, 3.64, 42.15], [-0.19, 0.06, 42.15], [-7.58, 3.64, 42.15], [-2.08, 2.74, 40.6], [-9.47, 0.95, 40.6], [-0.18, 2.75, 40.6], [-7.58, 0.95, 40.6], [-2.08, 0.06, 39.04], [-9.47, 3.64, 39.04], [-0.18, 0.06, 39.04], [-7.58, 3.64, 39.04], [-2.08, 2.74, 37.48], [-9.47, 0.95, 37.48], [-0.18, 2.75, 37.48], [-7.58, 0.95, 37.48], [-2.08, 0.06, 35.93], [-9.47, 3.64, 35.93], [-0.18, 0.06, 35.93], [-7.58, 3.64, 35.93], [-2.07, 2.74, 34.38], [-9.48, 0.96, 34.35], [-0.18, 2.75, 34.36], [-7.59, 0.95, 34.35], [-2.05, 0.05, 32.8], [-9.46, 3.66, 32.84], [-0.17, 0.09, 32.72], [-7.59, 3.64, 32.83], [-2.05, 2.72, 31.26], [-9.49, 1.01, 31.13], [-0.17, 2.79, 31.26], [-7.6, 0.95, 31.17], [-2.34, 0.03, 29.59], [-9.37, 3.76, 29.83], [-0.33, 0.1, 29.45], [-7.5, 3.69, 29.77]], "relaxed_positions_A": [[-6.58, 5.17, 7.12], [-6.58, 3.13, 6.96], [-4.93, 2.66, 7.75], [-4.93, 0.78, 7.99], [-4.93, 3.48, 9.51], [-4.93, 5.35, 9.73], [-6.58, 0.51, 10.54], [-6.58, 2.69, 10.61], [-6.58, 5.36, 12.64], [-6.58, 3.18, 12.72], [-4.93, 2.67, 13.58], [-4.93, 0.8, 13.73], [-4.93, 3.48, 15.28], [-4.93, 5.36, 15.43], [-6.58, 0.5, 16.29], [-6.58, 2.68, 16.37], [-6.58, 5.36, 18.4], [-6.58, 3.18, 18.48], [-4.93, 2.67, 19.34], [-4.93, 0.8, 19.5], [-4.93, 3.48, 21.04], [-4.93, 5.36, 21.19], [-6.58, 0.5, 22.05], [-6.58, 2.68, 22.13], [-6.55, 0.02, 24.22], [-6.53, 3.19, 24.24], [-4.94, 2.69, 25.21], [-4.92, 0.8, 25.44], [-4.94, 3.52, 27.01], [-4.91, 0.06, 27.24], [-6.73, 0.61, 27.9], [-6.76, 2.76, 27.93], [-3.29, 5.17, 7.12], [-3.29, 3.13, 6.96], [-1.64, 2.66, 7.75], [-1.65, 0.78, 7.99], [-1.65, 3.48, 9.51], [-1.64, 5.35, 9.73], [-3.29, 0.51, 10.54], [-3.29, 2.69, 10.61], [-3.29, 5.36, 12.64], [-3.29, 3.18, 12.72], [-1.64, 2.67, 13.58], [-1.64, 0.8, 13.73], [-1.64, 3.48, 15.28], [-1.64, 5.36, 15.43], [-3.29, 0.5, 16.29], [-3.29, 2.68, 16.37], [-3.29, 5.36, 18.4], [-3.29, 3.18, 18.48], [-1.64, 2.67, 19.34], [-1.64, 0.8, 19.5], [-1.64, 3.48, 21.04], [-1.64, 5.36, 21.19], [-3.29, 0.5, 22.05], [-3.29, 2.68, 22.13], [-3.33, 0.01, 24.19], [-3.34, 3.19, 24.24], [-1.65, 2.67, 24.99], [-1.62, 0.81, 25.2], [-1.66, 3.5, 26.61], [-1.61, 5.33, 26.86], [-3.06, 0.54, 27.92], [-3.13, 2.68, 27.84], [-0.0, 5.17, 7.12], [-0.0, 3.13, 6.96], [-8.22, 2.66, 7.75], [-8.22, 0.78, 7.99], [-8.22, 3.48, 9.51], [-8.22, 5.35, 9.73], [-0.0, 0.51, 10.54], [-0.0, 2.69, 10.61], [0.0, 5.36, 12.64], [0.0, 3.18, 12.72], [-8.22, 2.67, 13.58], [-8.22, 0.8, 13.73], [-8.22, 3.48, 15.28], [-8.22, 5.36, 15.43], [0.0, 0.5, 16.29], [0.0, 2.68, 16.37], [0.0, 5.36, 18.4], [0.0, 3.18, 18.48], [-8.22, 2.67, 19.34], [-8.22, 0.8, 19.5], [-8.22, 3.48, 21.04], [-8.22, 5.36, 21.19], [0.0, 0.5, 22.05], [0.0, 2.68, 22.13], [-9.85, 5.35, 24.13], [-9.86, 3.19, 24.18], [-8.21, 2.69, 25.03], [-8.25, 0.82, 25.26], [-8.22, 3.53, 26.64], [-8.24, 5.36, 26.95], [-0.03, 0.39, 27.93], [-0.04, 2.61, 27.72], [-6.91, 2.63, 46.68], [-4.44, 1.16, 46.68], [-5.15, 2.8, 46.86], [-2.68, 1.0, 46.85], [-7.01, 0.1, 45.36], [-4.54, 3.7, 45.36], [-5.12, 0.11, 45.32], [-2.65, 3.68, 45.32], [-7.0, 2.79, 43.75], [-4.53, 1.01, 43.74], [-5.11, 2.8, 43.77], [-2.64, 0.99, 43.77], [-7.0, 0.11, 42.21], [-4.53, 3.69, 42.21], [-5.11, 0.11, 42.21], [-2.64, 3.68, 42.21], [-7.0, 2.79, 40.66], [-4.53, 1.0, 40.66], [-5.11, 2.79, 40.66], [-2.64, 1.0, 40.66], [-7.0, 0.11, 39.1], [-4.53, 3.69, 39.1], [-5.11, 0.11, 39.1], [-2.64, 3.68, 39.1], [-7.0, 2.79, 37.54], [-4.53, 1.0, 37.54], [-5.11, 2.79, 37.54], [-2.64, 1.0, 37.54], [-7.0, 0.11, 35.99], [-4.53, 3.69, 35.99], [-5.11, 0.11, 35.99], [-2.64, 3.68, 35.99], [-7.01, 2.79, 34.44], [-4.52, 1.0, 34.45], [-5.11, 2.78, 34.47], [-2.63, 0.99, 34.41], [-7.02, 0.11, 32.83], [-4.53, 3.69, 32.97], [-5.12, 0.1, 32.93], [-2.64, 3.67, 32.87], [-7.02, 2.78, 31.34], [-4.49, 0.99, 31.4], [-5.15, 2.73, 31.46], [-2.6, 0.97, 31.28], [-6.81, 0.1, 29.71], [-4.51, 3.8, 30.17], [-5.02, 0.08, 29.95], [-2.76, 3.6, 29.8], [-1.98, 2.63, 46.68], [-9.37, 1.16, 46.68], [-0.21, 2.8, 46.86], [-7.61, 1.0, 46.85], [-2.07, 0.1, 45.36], [-9.47, 3.7, 45.36], [-0.19, 0.11, 45.32], [-7.58, 3.68, 45.32], [-2.07, 2.79, 43.75], [-9.46, 1.01, 43.74], [-0.17, 2.8, 43.77], [-7.57, 0.99, 43.77], [-2.07, 0.11, 42.21], [-9.46, 3.69, 42.21], [-0.18, 0.11, 42.21], [-7.57, 3.68, 42.21], [-2.06, 2.79, 40.66], [-9.46, 1.0, 40.66], [-0.17, 2.79, 40.66], [-7.57, 1.0, 40.66], [-2.06, 0.11, 39.1], [-9.46, 3.69, 39.1], [-0.17, 0.11, 39.1], [-7.57, 3.68, 39.1], [-2.06, 2.79, 37.54], [-9.46, 1.0, 37.54], [-0.17, 2.79, 37.54], [-7.57, 1.0, 37.54], [-2.06, 0.11, 35.99], [-9.46, 3.69, 35.99], [-0.17, 0.11, 35.99], [-7.57, 3.68, 35.99], [-2.06, 2.79, 34.43], [-9.47, 1.0, 34.4], [-0.18, 2.8, 34.43], [-7.58, 1.0, 34.41], [-2.04, 0.09, 32.84], [-9.46, 3.71, 32.89], [-0.16, 0.14, 32.78], [-7.58, 3.68, 32.89], [-2.04, 2.76, 31.3], [-9.49, 1.05, 31.14], [-0.17, 2.85, 31.34], [-7.6, 0.99, 31.22], [-2.32, 0.06, 29.62], [-9.39, 3.75, 29.83], [-0.33, 0.13, 29.5], [-7.48, 3.73, 29.81]], "largest_force_eV_per_A": 0.013}, "run_times": ["structure search with the learned potential PET-MAD and D3 (192 atoms): 334 s on 16 vCPUs (AMD EPYC).", "r²SCAN+rVV10 potentials and edges of a bulk crystal in our DFT code, 2 runs (4 to 8 atoms): 4 to 5 s each on 16 vCPUs (AMD EPYC).", "HSE06 band edges of a bulk crystal in our DFT code, 2 runs (4 to 8 atoms): 8 to 9 s each on 16 vCPUs (AMD EPYC, Intel Xeon).", "r²SCAN+rVV10 relaxation of a slab in our DFT code, 3 runs (96 to 192 atoms): 64 to 549 s each on 16 vCPUs (AMD EPYC).", "r²SCAN+rVV10 single point of a slab in our DFT code, 3 runs (96 to 192 atoms): 14 to 109 s each on 16 vCPUs (AMD EPYC, Intel Xeon)."]}